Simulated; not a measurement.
{"material": "P3₁21 GeO₂(10-10) on P2₁ HfZrO₄(10-2) [ferroelectric hafnia (210)]", "family": "junctions of semiconductors and insulators", "design": {"substrate": "HfZrO4 P2_1", "film": "GeO2 P3_121", "fit": 1}, "method": "One abrupt interface between two stoichiometric slabs in vacuum, at 0 K, with the film strained to the substrate. Indices are on the axes of each space group's standard setting. Each crystal was relaxed beforehand in r²SCAN+rVV10 in VASP. The learned potential PET-MAD ranked its faces and endings, and with D3 chose the arrangement, and but for magnetic metals and some other magnets set the film's thinning and inner displacements and each slab's far face, which DFT holds as they are. r²SCAN+rVV10 in our DFT code (PAW, 480 eV, dipole correction) relaxed up to 6 Å on each side of the interface, and the same atoms of each slab alone, for up to three pairs of endings. The values are those of the pair with the highest work of separation less the cost of its two cuts, which is the potential's less what the bare slabs gain in DFT. Band edges are those of the unstrained bulk crystals in HSE06, plus any spin–orbit shift from r²SCAN in VASP, lined up by the atoms' potentials in each slab's middle, and followed to the interface along any field there.", "check_against_measurements": {"summary": "The valence offsets were compared with published measurements on 103 pairs, whatever face was measured, and the conduction offsets on 40, many of them derived from measured gaps. They were 0.91 and 0.93 eV off (root mean square). Half of the valence offsets were within 0.38 eV, but 19 missed by over 1 eV, and the worst by 3.9 eV. Sorted afterwards, those with a face that is said to be made neutral by a partly filled plane, or with a warning of a field, did no better than predicting no change, and those with a gap of over 6 eV were about 1.2 eV off. The work and the dipole are unchecked. About a fifth of the library was added after this comparison: most of its magnets, ordered alloys and semimetals, every crystal of over 24 atoms, and those with Pr, Nd or a noble gas.", "properties": {"valence offset": {"bar": "missed, with a mean error in a change of 0.92 eV, against a bar of 0.35 and 1.76 for predicting no change", "least_change_taken_as_resolved": "0.95 eV"}, "conduction offset": {"bar": "missed, with a mean error in a change of 0.70 eV, against a bar of 0.35 and 1.42 for predicting no change", "least_change_taken_as_resolved": "0.95 eV"}}}, "warnings": ["HfZrO₄ is a small ordered cell, which stands for a crystal whose mixed atoms are usually disordered. Its gap and band edges may differ from a random one's by a few tenths of an eV.", "Nothing tests how far the two crystals would react in time, or whether this interface could be grown. Other faces, endings or oxygen contents can give very different values."], "caution": "Some of these results are doubtful; see the notes after them.", "substrate": {"formula": "HfZrO4", "space_group": "P2_1", "lattice_lengths_A": [5.039, 5.06, 5.247], "face": "(10-2)", "cells_in_the_ending": 1, "outer_planes_before_relaxing": "HfO, ZrO at 0.3 Å, O₃ at 0.7 Å, O₂ at 1.1 Å", "on_the_relaxed_bare_face": "each element's outermost atom lies at a depth of 0.0 Å for O, 0.7 Å for Zr and 0.9 Å for Hf", "hse06_gap_eV": 5.72, "r2scan_rvv10_gap_without_spin_orbit_coupling_eV": 4.6, "spin_orbit_coupling_included": true, "bare_ionisation_energy_eV": 7.68, "bare_electron_affinity_eV": 1.96}, "film": {"formula": "GeO2", "space_group": "P3_121", "lattice_lengths_A": [4.927, 4.927, 5.651], "face": "(10-10)", "cells_in_the_ending": 1, "outer_planes_before_relaxing": "O, GeO at 0.5 Å, GeO at 1.2 Å, O at 1.6 Å", "on_the_relaxed_bare_face": "each element's outermost atom lies at a depth of 0.0 Å for O and 0.9 Å for Ge", "note": "The lattice lengths are the unstrained crystal's, and the bare levels the strained film's.", "hse06_gap_eV": 5.43, "r2scan_rvv10_gap_without_spin_orbit_coupling_eV": 4.14, "spin_orbit_coupling_included": true, "bare_ionisation_energy_eV": 9.08, "bare_electron_affinity_eV": 3.65}, "fit": "2 cells of GeO₂(10-10) on 1 of HfZrO₄(10-2), with [1-210] along [010], in 57.5 Å² and 186 atoms; the film is strained by +2.7% and +0.5% in the plane and −0.8% along its normal", "values": {"valence_offset_eV": -0.72, "conduction_offset_eV": -1.01, "work_of_separation_J_per_m2": 2.67, "shortest_distance_across_A": 1.76, "interface_dipole_eV": 0.68, "alignment": "staggered (type II), with the lower conduction edge in GeO₂ and the higher valence edge in HfZrO₄"}, "standard_errors": {}, "definitions": {"valence_offset_eV": "The film's valence edge less the substrate's.", "conduction_offset_eV": "The film's conduction edge less the substrate's.", "work_of_separation_J_per_m2": "The energy to part the interface into two relaxed slabs, with the film still strained.", "shortest_distance_across_A": "The shortest distance between an atom of the substrate and one of the film.", "interface_dipole_eV": "How far joining raises the film's levels against the substrate's, from where a common vacuum level puts them."}, "search": ["the learned potential PET-MAD, with D3's dispersion, relaxed 64 placings of 2 pairs of endings, and has a work of separation of 2.68 J/m² for this one", "HfZrO₄ ends, before relaxing and in one cell of its face, in HfO, ZrO at 0.3 Å, O₃ at 0.7 Å, O₂ at 1.1 Å", "GeO₂ ends, before relaxing and in one cell of its face, in O, GeO at 0.5 Å, GeO at 1.2 Å, O at 1.6 Å", "HfZrO₄'s indices are on its ordered cell's axes, and its (10-2) is the (210) face of its parent ferroelectric hafnia", "GeO₂ is chiral, and the search may have laid it in either hand"], "other_endings": [], "bonding": "shortest distance across 1.76 Å (Ge–O, the film's atom first); contacts within 1.17 times their covalent radii and 0.7 Å of both atoms' shortest: Ge–O 3.5 per nm² at 1.76–1.78 Å, O–Hf 1.7 per nm² at 1.98 Å, O–Zr 1.7 per nm² at 2.01 Å", "structure": {"cell_A": [[5.06, 0.0, 0.0], [0.0, 11.362, 0.0], [0.0, 0.0, 53.76]], "symbols": "Hf O Zr O O O O O O Zr O Hf Hf O Zr O O O O O O Zr O Hf Hf O Zr O O O O O O Zr O Hf Hf O Zr O O O O O O Zr O Hf Hf O Zr O O O O O O Zr O Hf Hf O Zr O O O O O O Zr O Hf Hf O Zr O O O O O O Zr O Hf Hf O Zr O O O O O O Zr O Hf O Ge O O O Ge Ge O O O Ge O O O Ge Ge O O O Ge O O O Ge Ge O O O Ge O O O Ge Ge O O O Ge O O O Ge Ge O O O Ge O O O Ge Ge O O O Ge O O O Ge Ge O O O Ge O O O Ge Ge O O O Ge O O O Ge Ge O O O Ge O O O Ge Ge O O", "substrate_atoms": 96, "positions_from_the_learned_potential_A": [[0.44, 0.66, 8.32], [1.59, 10.68, 7.49], [2.37, 6.41, 8.13], [1.37, 4.87, 7.45], [1.16, 8.02, 8.27], [3.64, 8.15, 8.44], [1.6, 2.28, 8.44], [4.15, 2.33, 8.52], [4.14, 5.68, 8.84], [0.26, 3.96, 8.88], [4.07, 10.92, 9.19], [2.39, 9.62, 9.0], [4.94, 7.5, 9.86], [1.58, 6.12, 9.95], [2.73, 2.02, 10.14], [1.51, 0.15, 10.0], [1.37, 3.62, 10.59], [3.89, 3.71, 10.78], [1.19, 8.99, 10.69], [3.7, 9.06, 10.88], [4.38, 1.26, 11.2], [4.96, 10.68, 11.24], [4.27, 6.4, 11.49], [2.57, 5.19, 11.54], [0.07, 2.92, 12.29], [1.86, 1.8, 12.24], [2.49, 8.79, 12.57], [1.8, 6.89, 12.58], [1.25, 10.52, 12.9], [3.78, 10.61, 13.05], [1.25, 4.48, 13.06], [3.78, 4.56, 13.21], [4.36, 8.2, 13.5], [5.04, 6.28, 13.53], [4.34, 1.87, 13.83], [2.52, 0.74, 13.83], [5.05, 9.88, 14.61], [1.8, 8.74, 14.61], [2.51, 4.34, 14.91], [1.83, 2.42, 14.94], [1.25, 6.05, 15.23], [3.78, 6.14, 15.37], [1.25, 0.01, 15.39], [3.78, 0.09, 15.54], [4.36, 3.73, 15.83], [5.04, 1.81, 15.86], [4.34, 8.77, 16.15], [2.52, 7.63, 16.16], [5.05, 5.41, 16.94], [1.8, 4.27, 16.94], [2.51, 11.23, 17.24], [1.83, 9.31, 17.27], [1.25, 1.58, 17.55], [3.78, 1.67, 17.7], [1.25, 6.9, 17.72], [3.78, 6.98, 17.86], [4.36, 10.62, 18.15], [5.04, 8.7, 18.18], [4.34, 4.3, 18.48], [2.52, 3.16, 18.48], [5.05, 0.94, 19.26], [1.8, 11.16, 19.27], [2.51, 6.76, 19.56], [1.83, 4.84, 19.59], [1.25, 8.47, 19.88], [3.78, 8.56, 20.03], [1.25, 2.43, 20.05], [3.78, 2.53, 20.23], [4.32, 6.14, 20.53], [5.05, 4.24, 20.52], [4.33, 11.27, 20.86], [2.55, 10.09, 20.81], [0.02, 7.83, 21.59], [1.75, 6.63, 21.6], [2.47, 2.31, 21.89], [1.78, 0.41, 21.88], [1.19, 3.91, 22.2], [3.76, 4.08, 22.38], [1.32, 9.31, 22.31], [3.85, 9.46, 22.51], [4.06, 1.59, 23.17], [0.08, 11.1, 22.95], [4.19, 6.98, 23.22], [2.56, 5.62, 23.21], [4.97, 3.43, 23.99], [1.54, 2.1, 23.95], [2.71, 9.12, 24.16], [1.72, 7.35, 24.25], [1.49, 10.69, 24.43], [3.98, 10.79, 24.7], [1.24, 4.85, 24.51], [3.83, 4.99, 24.84], [4.09, 8.24, 25.7], [0.11, 6.5, 25.17], [4.11, 2.42, 25.75], [2.71, 0.94, 25.06], [1.1, 2.61, 46.3], [1.8, 1.27, 45.41], [1.64, 11.14, 46.31], [3.46, 1.71, 45.08], [4.43, 10.07, 44.95], [1.02, 9.8, 45.39], [3.56, 3.16, 44.08], [1.94, 9.48, 43.91], [1.07, 0.9, 43.86], [4.25, 2.69, 42.56], [0.25, 1.29, 42.39], [4.38, 11.21, 42.06], [1.36, 1.74, 41.11], [2.09, 10.16, 40.78], [3.74, 10.69, 40.53], [1.21, 3.14, 40.08], [4.62, 9.34, 39.83], [3.89, 0.73, 39.49], [1.85, 2.63, 38.53], [2.85, 1.23, 38.18], [1.84, 11.2, 37.83], [3.89, 1.74, 36.88], [4.62, 10.16, 36.54], [1.21, 10.69, 36.29], [3.74, 3.14, 35.84], [2.09, 9.34, 35.6], [1.36, 0.73, 35.26], [4.38, 2.63, 34.3], [0.32, 1.23, 33.95], [4.37, 11.2, 33.6], [1.36, 1.74, 32.64], [2.09, 10.16, 32.31], [3.74, 10.69, 32.06], [1.21, 3.14, 31.61], [4.62, 9.35, 31.36], [3.85, 0.73, 31.02], [1.83, 2.61, 30.07], [2.82, 1.21, 29.7], [1.83, 11.17, 29.32], [3.9, 1.7, 28.42], [4.68, 10.23, 27.82], [1.28, 10.76, 27.71], [3.72, 3.08, 27.36], [2.13, 9.38, 27.0], [1.69, 0.78, 26.75], [1.1, 8.29, 46.3], [1.8, 6.95, 45.41], [1.64, 5.46, 46.31], [3.46, 7.39, 45.08], [4.43, 4.39, 44.95], [1.02, 4.12, 45.39], [3.56, 8.84, 44.08], [1.94, 3.8, 43.91], [1.07, 6.58, 43.86], [4.25, 8.37, 42.56], [0.25, 6.97, 42.39], [4.38, 5.53, 42.06], [1.36, 7.42, 41.11], [2.09, 4.48, 40.78], [3.74, 5.0, 40.53], [1.21, 8.82, 40.08], [4.62, 3.66, 39.83], [3.89, 6.41, 39.49], [1.85, 8.31, 38.53], [2.85, 6.91, 38.18], [1.84, 5.52, 37.83], [3.89, 7.42, 36.88], [4.62, 4.48, 36.54], [1.21, 5.0, 36.29], [3.74, 8.82, 35.84], [2.09, 3.66, 35.6], [1.36, 6.41, 35.26], [4.38, 8.31, 34.3], [0.32, 6.91, 33.95], [4.37, 5.52, 33.6], [1.36, 7.42, 32.64], [2.09, 4.48, 32.31], [3.74, 5.0, 32.06], [1.21, 8.82, 31.62], [4.63, 3.67, 31.36], [3.88, 6.43, 31.03], [1.83, 8.32, 30.07], [2.83, 6.92, 29.73], [1.88, 5.48, 29.43], [3.85, 7.46, 28.41], [4.62, 4.41, 28.02], [1.21, 4.99, 27.89], [3.76, 8.82, 27.33], [2.08, 3.63, 27.2], [1.09, 6.39, 26.91]], "relaxed_positions_A": [[0.44, 0.66, 8.32], [1.59, 10.68, 7.49], [2.37, 6.41, 8.13], [1.37, 4.87, 7.45], [1.16, 8.02, 8.27], [3.64, 8.15, 8.44], [1.6, 2.28, 8.44], [4.15, 2.33, 8.52], [4.14, 5.68, 8.84], [0.26, 3.96, 8.88], [4.07, 10.92, 9.19], [2.39, 9.62, 9.0], [4.94, 7.5, 9.86], [1.58, 6.12, 9.95], [2.73, 2.02, 10.14], [1.51, 0.15, 10.0], [1.37, 3.62, 10.59], [3.89, 3.71, 10.78], [1.19, 8.99, 10.69], [3.7, 9.06, 10.88], [4.38, 1.26, 11.2], [4.96, 10.68, 11.24], [4.27, 6.4, 11.49], [2.57, 5.19, 11.54], [0.07, 2.92, 12.29], [1.86, 1.8, 12.24], [2.49, 8.79, 12.57], [1.8, 6.89, 12.58], [1.25, 10.52, 12.9], [3.78, 10.61, 13.05], [1.25, 4.48, 13.06], [3.78, 4.56, 13.21], [4.36, 8.2, 13.5], [5.04, 6.28, 13.53], [4.34, 1.87, 13.83], [2.52, 0.74, 13.83], [5.05, 9.88, 14.61], [1.8, 8.74, 14.61], [2.51, 4.34, 14.91], [1.83, 2.42, 14.94], [1.25, 6.05, 15.23], [3.78, 6.14, 15.37], [1.25, 0.01, 15.39], [3.78, 0.09, 15.54], [4.36, 3.73, 15.83], [5.04, 1.81, 15.86], [4.34, 8.77, 16.15], [2.52, 7.63, 16.16], [5.05, 5.41, 16.94], [1.8, 4.27, 16.94], [2.51, 11.23, 17.24], [1.83, 9.31, 17.27], [1.25, 1.58, 17.55], [3.78, 1.67, 17.7], [1.25, 6.9, 17.72], [3.78, 6.98, 17.86], [4.36, 10.62, 18.15], [5.04, 8.7, 18.18], [4.34, 4.3, 18.48], [2.52, 3.16, 18.48], [5.05, 0.94, 19.26], [1.8, 11.16, 19.27], [2.51, 6.76, 19.56], [1.83, 4.84, 19.59], [1.25, 8.47, 19.88], [3.78, 8.56, 20.03], [1.25, 2.43, 20.05], [3.78, 2.53, 20.23], [4.33, 6.14, 20.53], [5.04, 4.24, 20.52], [4.34, 11.26, 20.86], [2.55, 10.09, 20.8], [0.02, 7.83, 21.59], [1.76, 6.64, 21.6], [2.46, 2.31, 21.89], [1.8, 0.41, 21.89], [1.18, 3.91, 22.19], [3.74, 4.08, 22.38], [1.31, 9.31, 22.31], [3.85, 9.45, 22.5], [4.06, 1.59, 23.17], [0.08, 11.1, 22.94], [4.21, 6.97, 23.23], [2.56, 5.62, 23.21], [4.97, 3.43, 23.98], [1.54, 2.11, 23.94], [2.71, 9.13, 24.17], [1.73, 7.36, 24.25], [1.5, 10.7, 24.43], [3.99, 10.79, 24.69], [1.23, 4.86, 24.51], [3.83, 4.99, 24.85], [4.09, 8.24, 25.7], [0.11, 6.49, 25.17], [4.12, 2.43, 25.74], [2.72, 0.94, 25.04], [1.1, 2.62, 46.26], [1.8, 1.28, 45.38], [1.64, 11.15, 46.27], [3.46, 1.71, 45.05], [4.43, 10.08, 44.91], [1.02, 9.81, 45.35], [3.56, 3.17, 44.04], [1.94, 9.49, 43.87], [1.07, 0.91, 43.83], [4.25, 2.7, 42.53], [0.25, 1.3, 42.36], [4.38, 11.22, 42.03], [1.36, 1.74, 41.08], [2.09, 10.17, 40.74], [3.74, 10.69, 40.49], [1.21, 3.15, 40.04], [4.62, 9.35, 39.8], [3.89, 0.74, 39.46], [1.85, 2.64, 38.5], [2.85, 1.24, 38.15], [1.84, 11.21, 37.8], [3.89, 1.74, 36.84], [4.62, 10.17, 36.51], [1.21, 10.69, 36.26], [3.74, 3.15, 35.81], [2.09, 9.35, 35.56], [1.36, 0.74, 35.22], [4.38, 2.64, 34.27], [0.32, 1.24, 33.92], [4.37, 11.21, 33.57], [1.36, 1.74, 32.61], [2.09, 10.17, 32.28], [3.74, 10.69, 32.03], [1.21, 3.15, 31.58], [4.62, 9.35, 31.33], [3.86, 0.74, 31.01], [1.84, 2.62, 30.04], [2.84, 1.23, 29.68], [1.85, 11.18, 29.32], [3.93, 1.73, 28.42], [4.69, 10.24, 27.83], [1.29, 10.78, 27.7], [3.73, 3.1, 27.35], [2.14, 9.39, 27.0], [1.71, 0.8, 26.74], [1.1, 8.3, 46.26], [1.8, 6.96, 45.38], [1.64, 5.47, 46.27], [3.46, 7.39, 45.05], [4.43, 4.4, 44.91], [1.02, 4.13, 45.35], [3.56, 8.85, 44.04], [1.94, 3.81, 43.87], [1.07, 6.59, 43.83], [4.25, 8.38, 42.53], [0.25, 6.98, 42.36], [4.38, 5.54, 42.03], [1.36, 7.43, 41.08], [2.09, 4.49, 40.74], [3.74, 5.01, 40.49], [1.21, 8.83, 40.04], [4.62, 3.67, 39.8], [3.89, 6.42, 39.46], [1.85, 8.32, 38.5], [2.85, 6.92, 38.15], [1.84, 5.53, 37.8], [3.89, 7.43, 36.84], [4.62, 4.49, 36.51], [1.21, 5.01, 36.26], [3.74, 8.83, 35.81], [2.09, 3.67, 35.56], [1.36, 6.42, 35.22], [4.38, 8.32, 34.27], [0.32, 6.92, 33.92], [4.37, 5.53, 33.57], [1.36, 7.43, 32.61], [2.09, 4.49, 32.28], [3.74, 5.01, 32.03], [1.2, 8.83, 31.58], [4.63, 3.68, 31.33], [3.89, 6.44, 31.01], [1.83, 8.33, 30.04], [2.84, 6.94, 29.71], [1.88, 5.49, 29.42], [3.87, 7.47, 28.4], [4.62, 4.44, 28.0], [1.22, 5.0, 27.88], [3.77, 8.84, 27.32], [2.08, 3.64, 27.2], [1.13, 6.42, 26.9]], "largest_force_eV_per_A": 0.05}, "notes_on_the_results": {"warnings": ["Alone, the slab of GeO₂ has rearranged, moving an atom of O by 1.5 Å. Its bare levels are that slab's, and the work is measured against it."]}, "run_times": ["structure search with the learned potential PET-MAD and D3 (186 atoms): 832 s on 16 vCPUs (AMD EPYC).", "r²SCAN+rVV10 potentials and edges of a bulk crystal in our DFT code, 2 runs (9 to 12 atoms): 4 to 9 s each on 16 vCPUs (AMD EPYC).", "HSE06 band edges of a bulk crystal in our DFT code, 2 runs (9 to 12 atoms): 9 to 15 s each on 16 vCPUs (AMD EPYC, Intel Xeon).", "r²SCAN+rVV10 relaxation of a slab in our DFT code, 3 runs (90 to 186 atoms): 81 to 676 s each on 16 vCPUs (AMD EPYC, Intel Xeon).", "r²SCAN+rVV10 single point of a slab in our DFT code, 3 runs (90 to 186 atoms): 47 to 155 s each on 16 vCPUs (AMD EPYC)."]}